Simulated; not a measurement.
{"series": "Paramagnetic pairs with Sn on a site of Ga in crystalline InGaZnO₄, with Ga and Zn ordered in rows, at the charge 0", "what_changes": "its partner (a small v is a vacancy)", "about": "These values are gathered from the members' own records, and the series may have further members that aren't given here. A pair of members is compared in the methods that have both. The methods disagree on it if two put it in opposite orders, each by more than any stated margin, and it's otherwise too close to tell if one is within that margin. Signs are counted likewise. A percentage is null where the mean size is within the margin. Agreement between methods doesn't show that they're right.", "quantities": [{"quantity": "the principal hyperfine coupling of ⁶⁹Ga, for the shell and along the axis where it's largest in HSE06, in MHz", "methods_and_checks": ["These are calculated by DFT in VASP, in HSE06, a dielectric-dependent PBE0, r²SCAN and PBEsol, all at HSE06's static structure, with no spin–orbit coupling. Even in the hybrids, a small isotropic part can be off by tens of per cent or more for that reason, as each record's tests on radicals show. Each cell has one k-point. For the same spin density a coupling goes as 1/S. Against measured couplings, HSE06's median error in size was 7% for nuclei other than transition-metal guests' own, which passed our check, and 39% for those, which missed it: d³ and d⁵ ions were too small, and the d⁷ and d⁸ ions of Co, Ni and Cu too large."], "members": [{"member": "O_i, S = 1/2", "note": "never the lowest charge", "HSE06": -71.6, "DD-PBE0": -70.8, "r²SCAN": -71.4, "PBEsol": -50.5}, {"member": "v_Zn, S = 1/2", "note": "never the lowest charge", "HSE06": -6.66, "DD-PBE0": -6.39, "r²SCAN": -9.79, "PBEsol": -7.97}], "agreement": {"margin": 1.0, "all methods": {"on_each_member's_sign": {"agree": 2, "disagree": 0}, "on_each_pair's_order": {"agree": 1, "disagree": 0}}, "DD-PBE0 against HSE06": {"on_each_member's_sign": {"agree": 2, "disagree": 0}, "on_each_pair's_order": {"agree": 1, "disagree": 0}, "mean_difference": 0.535, "mean_absolute_difference_as_percent_of_the_mean_size": 1.4, "mean_absolute_difference_in_changes_between_members_as_percent_of_their_mean_size": 0.8}, "r²SCAN against HSE06": {"on_each_member's_sign": {"agree": 2, "disagree": 0}, "on_each_pair's_order": {"agree": 1, "disagree": 0}, "mean_difference": -1.47, "mean_absolute_difference_as_percent_of_the_mean_size": 4.3, "mean_absolute_difference_in_changes_between_members_as_percent_of_their_mean_size": 5.1}, "PBEsol against HSE06": {"on_each_member's_sign": {"agree": 2, "disagree": 0}, "on_each_pair's_order": {"agree": 1, "disagree": 0}, "mean_difference": 9.89, "mean_absolute_difference_as_percent_of_the_mean_size": 28.6, "mean_absolute_difference_in_changes_between_members_as_percent_of_their_mean_size": 34.5}}}, {"quantity": "the principal hyperfine coupling of ¹¹⁵In, for the shell and along the axis where it's largest in HSE06, in MHz", "methods_and_checks": ["These are calculated by DFT in VASP, in HSE06, a dielectric-dependent PBE0, r²SCAN and PBEsol, all at HSE06's static structure, with no spin–orbit coupling. Even in the hybrids, a small isotropic part can be off by tens of per cent or more for that reason, as each record's tests on radicals show. Each cell has one k-point. For the same spin density a coupling goes as 1/S. Against measured couplings, HSE06's median error in size was 7% for nuclei other than transition-metal guests' own, which passed our check, and 39% for those, which missed it: d³ and d⁵ ions were too small, and the d⁷ and d⁸ ions of Co, Ni and Cu too large."], "members": [{"member": "O_i, S = 1/2", "note": "never the lowest charge", "HSE06": -89.3, "DD-PBE0": -87.9, "r²SCAN": -83.3, "PBEsol": -63.2}, {"member": "v_Zn, S = 1/2", "note": "never the lowest charge", "HSE06": -183.0, "DD-PBE0": -180.0, "r²SCAN": -188.0, "PBEsol": -139.0}], "agreement": {"margin": 1.0, "all methods": {"on_each_member's_sign": {"agree": 2, "disagree": 0}, "on_each_pair's_order": {"agree": 1, "disagree": 0}}, "DD-PBE0 against HSE06": {"on_each_member's_sign": {"agree": 2, "disagree": 0}, "on_each_pair's_order": {"agree": 1, "disagree": 0}, "mean_difference": 2.2, "mean_absolute_difference_as_percent_of_the_mean_size": 1.6, "mean_absolute_difference_in_changes_between_members_as_percent_of_their_mean_size": 1.7}, "r²SCAN against HSE06": {"on_each_member's_sign": {"agree": 2, "disagree": 0}, "on_each_pair's_order": {"agree": 1, "disagree": 0}, "mean_difference": 0.5, "mean_absolute_difference_as_percent_of_the_mean_size": 4.0, "mean_absolute_difference_in_changes_between_members_as_percent_of_their_mean_size": 11.7}, "PBEsol against HSE06": {"on_each_member's_sign": {"agree": 2, "disagree": 0}, "on_each_pair's_order": {"agree": 1, "disagree": 0}, "mean_difference": 35.0, "mean_absolute_difference_as_percent_of_the_mean_size": 25.7, "mean_absolute_difference_in_changes_between_members_as_percent_of_their_mean_size": 19.1}}}, {"quantity": "the principal hyperfine coupling of ¹⁷O, for the shell and along the axis where it's largest in HSE06, in MHz", "methods_and_checks": ["These are calculated by DFT in VASP, in HSE06, a dielectric-dependent PBE0, r²SCAN and PBEsol, all at HSE06's static structure, with no spin–orbit coupling. Even in the hybrids, a small isotropic part can be off by tens of per cent or more for that reason, as each record's tests on radicals show. Each cell has one k-point. For the same spin density a coupling goes as 1/S. Against measured couplings, HSE06's median error in size was 7% for nuclei other than transition-metal guests' own, which passed our check, and 39% for those, which missed it: d³ and d⁵ ions were too small, and the d⁷ and d⁸ ions of Co, Ni and Cu too large."], "members": [{"member": "O_i, S = 1/2", "note": "never the lowest charge", "HSE06": -248.0, "DD-PBE0": -247.0, "r²SCAN": -265.0, "PBEsol": -203.0}, {"member": "v_Zn, S = 1/2", "note": "never the lowest charge", "HSE06": -298.0, "DD-PBE0": -298.0, "r²SCAN": -272.0, "PBEsol": -162.0}], "agreement": {"margin": 1.0, "all methods": {"on_each_member's_sign": {"agree": 2, "disagree": 0}, "on_each_pair's_order": {"agree": 0, "disagree": 1}}, "DD-PBE0 against HSE06": {"on_each_member's_sign": {"agree": 2, "disagree": 0}, "on_each_pair's_order": {"agree": 1, "disagree": 0}, "mean_difference": 0.5, "mean_absolute_difference_as_percent_of_the_mean_size": 0.2, "mean_absolute_difference_in_changes_between_members_as_percent_of_their_mean_size": 2.0}, "r²SCAN against HSE06": {"on_each_member's_sign": {"agree": 2, "disagree": 0}, "on_each_pair's_order": {"agree": 1, "disagree": 0}, "mean_difference": 4.5, "mean_absolute_difference_as_percent_of_the_mean_size": 7.9, "mean_absolute_difference_in_changes_between_members_as_percent_of_their_mean_size": 86.0}, "PBEsol against HSE06": {"on_each_member's_sign": {"agree": 2, "disagree": 0}, "on_each_pair's_order": {"agree": 0, "disagree": 1}, "mean_difference": 90.5, "mean_absolute_difference_as_percent_of_the_mean_size": 33.2, "mean_absolute_difference_in_changes_between_members_as_percent_of_their_mean_size": 182.0}}}, {"quantity": "the principal hyperfine coupling of ⁶⁷Zn, for the shell and along the axis where it's largest in HSE06, in MHz", "methods_and_checks": ["These are calculated by DFT in VASP, in HSE06, a dielectric-dependent PBE0, r²SCAN and PBEsol, all at HSE06's static structure, with no spin–orbit coupling. Even in the hybrids, a small isotropic part can be off by tens of per cent or more for that reason, as each record's tests on radicals show. Each cell has one k-point. For the same spin density a coupling goes as 1/S. Against measured couplings, HSE06's median error in size was 7% for nuclei other than transition-metal guests' own, which passed our check, and 39% for those, which missed it: d³ and d⁵ ions were too small, and the d⁷ and d⁸ ions of Co, Ni and Cu too large."], "members": [{"member": "O_i, S = 1/2", "note": "never the lowest charge", "HSE06": -26.0, "DD-PBE0": -26.0, "r²SCAN": -23.2, "PBEsol": -17.8}, {"member": "v_Zn, S = 1/2", "note": "never the lowest charge", "HSE06": -3.13, "DD-PBE0": -3.03, "r²SCAN": -6.56, "PBEsol": -6.71}], "agreement": {"margin": 1.0, "all methods": {"on_each_member's_sign": {"agree": 2, "disagree": 0}, "on_each_pair's_order": {"agree": 1, "disagree": 0}}, "DD-PBE0 against HSE06": {"on_each_member's_sign": {"agree": 2, "disagree": 0}, "on_each_pair's_order": {"agree": 1, "disagree": 0}, "mean_difference": 0.05, "mean_absolute_difference_as_percent_of_the_mean_size": 0.3, "mean_absolute_difference_in_changes_between_members_as_percent_of_their_mean_size": 0.4}, "r²SCAN against HSE06": {"on_each_member's_sign": {"agree": 2, "disagree": 0}, "on_each_pair's_order": {"agree": 1, "disagree": 0}, "mean_difference": -0.315, "mean_absolute_difference_as_percent_of_the_mean_size": 21.4, "mean_absolute_difference_in_changes_between_members_as_percent_of_their_mean_size": 27.2}, "PBEsol against HSE06": {"on_each_member's_sign": {"agree": 2, "disagree": 0}, "on_each_pair's_order": {"agree": 1, "disagree": 0}, "mean_difference": 2.31, "mean_absolute_difference_as_percent_of_the_mean_size": 40.4, "mean_absolute_difference_in_changes_between_members_as_percent_of_their_mean_size": 51.5}}}]}